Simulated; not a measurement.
{"property": "segregation of a dopant, solute or vacancy to a planar fault", "host": "GaP", "host_structure": "zinc-blende", "fault": "intrinsic stacking fault on (1 1 1)", "guest": "As on a site of P, neutral", "series": ["Guests on sites of P at the intrinsic stacking fault on (1 1 1) in zinc-blende GaP"], "definition": "A segregation energy is that of the cell with the guest at a site, less that with it at the reference, 12.2 Å from the fault's middle. A negative one means that the fault binds the guest. The record is for this charge alone, which needn't be the stable one.", "method": "r²SCAN in VASP 6.6.1, with plane waves and PAW, in a fixed periodic cell of 192 sites, in which the faults lie 25 Å apart and the guest 13.4 Å from its images. The learned potential PET-MAD, which knows no charge, relaxed 24 starts, with the guest or its neighbours pushed off each site. r²SCAN relaxed every atom, from each ideal site, shaken and without symmetry. It took the PAW files P, Ga and As, and our own optimiser moved the atoms. Any Bader charges are critic2's, on VASP's grid, and any moments are within the PAW spheres. The plane waves had a cutoff of 350 eV, with Gaussian smearing of 0.01 eV, and energies are taken to zero width. The k-mesh was 2×2×1, shifted off Γ. Each final structure was run with and without spin, unless it had closed shells and a gap of over 0.4 eV, and the lower state kept. HSE06 and PBEsol repeated the main sites as single points on r²SCAN's structures, at 350 and 350 eV. The structures were scaled by 1.001 for PBEsol, which brings the pure host to that functional's own volume. HSE06 began from r²SCAN's spin, at the one k-point (¼, ¼, ¼) and with a coarser grid for the orbitals, and its energies add r²SCAN's change from those to its own mesh and grid. There is no spin–orbit coupling, and no vibration or temperature. Neighbours are listed out to 2.89 Å, or to 1.22 times the nearest one's distance if that is more. The clean fault's and the perfect crystal's values are from smaller cells, with their own meshes and cutoffs.", "known_errors": "No segregation energy has been checked against a measurement. Wider or longer cells moved ten guests' energies by 0.003 eV (3%) on average, and at most by 0.019. A search with about three times the starts, and harder shakes, changed one of 32 cases drawn at random by over 0.01 eV: an interstitial H, by 0.08. None of those guests had a lone pair. Any checks and tests that are quoted were made in another program, our DFT code, on like cells. On 33 cases in semiconductors, the two programs' segregation energies differed on average by 0.005 eV (2%) in r²SCAN and 0.004 (2%) in HSE06, and at most by 0.04 of 1.5 eV.", "segregation_energy_on_the_site_nearest_the_fault's_middle_eV": {"r2SCAN": -0.011, "HSE06": -0.009, "PBEsol": -0.008}, "agreement": "A method is within 0.01 of zero, so the sign is unsure. They span 0.003, or 32% of their mean size.", "sites": [{"height_ang": -0.4, "segregation_energy_eV": {"r2SCAN": -0.011, "HSE06": -0.009, "PBEsol": -0.008}, "r2SCAN": {"without_the_guest": {"stacking": "hexagonal", "neighbours_ang": "3 Ga at 2.369, 1 Ga at 2.377"}, "neighbours_ang": "3 Ga at 2.430, 1 Ga at 2.437", "move_off_the_site_ang": 0.0, "bader_charge_e": -0.7, "gap_on_a_mesh_that_misses_the_band_edges_eV": 2.05}}, {"height_ang": 2.78, "segregation_energy_eV": {"r2SCAN": -0.01, "HSE06": -0.008, "PBEsol": -0.008}, "r2SCAN": {"without_the_guest": {"stacking": "hexagonal", "neighbours_ang": "3 Ga at 2.368, 1 Ga at 2.377"}, "neighbours_ang": "3 Ga at 2.427, 1 Ga at 2.437", "move_off_the_site_ang": 0.0, "bader_charge_e": -0.7, "gap_on_a_mesh_that_misses_the_band_edges_eV": 2.05}}, {"height_ang": -3.57, "segregation_energy_eV": {"r2SCAN": -0.001}, "r2SCAN": {"without_the_guest": {"stacking": "cubic", "neighbours_ang": "4 Ga at 2.368"}, "neighbours_ang": "4 Ga at 2.428", "move_off_the_site_ang": 0.0, "bader_charge_e": -0.7, "gap_on_a_mesh_that_misses_the_band_edges_eV": 2.05}}, {"height_ang": 5.93, "segregation_energy_eV": {"r2SCAN": 0.0}, "r2SCAN": {"without_the_guest": {"stacking": "cubic", "neighbours_ang": "4 Ga at 2.367"}, "neighbours_ang": "4 Ga at 2.426", "move_off_the_site_ang": 0.0, "bader_charge_e": -0.7, "gap_on_a_mesh_that_misses_the_band_edges_eV": 2.06}}, {"height_ang": -9.88, "segregation_energy_eV": {"r2SCAN": 0.0}, "r2SCAN": {"without_the_guest": {"stacking": "cubic", "neighbours_ang": "4 Ga at 2.367"}, "neighbours_ang": "4 Ga at 2.426", "move_off_the_site_ang": 0.0, "bader_charge_e": -0.7, "gap_on_a_mesh_that_misses_the_band_edges_eV": 2.06}}, {"height_ang": 12.24, "role": "the reference", "stands_at_eV": 0.0, "r2SCAN": {"without_the_guest": {"stacking": "cubic", "neighbours_ang": "4 Ga at 2.367"}, "neighbours_ang": "4 Ga at 2.427", "move_off_the_site_ang": 0.0, "bader_charge_e": -0.7, "gap_on_a_mesh_that_misses_the_band_edges_eV": 2.06}}], "change_in_the_fault's_energy_for_each_percent_of_those_sites_mJ_per_m2": {"about": "It's an estimate for dilute guests spread at random, with no segregation. One part sums the energies on the 4 atomic planes of P nearest the fault, and is uncertain by about 0.2, from the reference alone. The other is from the fault's own stress, as each per cent changes the lattice by +0.036%, taken as alike along all axes.", "r2SCAN": 0.0, "its_parts": {"from_the_sites": -0.3, "from_the_lattice": 0.3}}, "relaxation_volume_at_the_reference_from_the_cell's_pressure_r2SCAN_ang3": 4.4, "clean_fault_r2SCAN": {"energy_mJ_per_m2": 45.1, "expansion_along_the_normal_ang": 0.031, "volume_for_each_site_ang3": 20.44}, "perfect_crystal_r2SCAN": {"space_group": "F-43m (216)", "unstrained_cell_to_which_the_indices_refer": {"a_ang": 5.466, "b_ang": 5.466, "c_ang": 5.466, "alpha": 90.0, "beta": 90.0, "gamma": 90.0}, "bulk_modulus_at_fixed_shape_and_sites_GPa": 91, "unstrained_gap_on_its_own_denser_mesh_eV": 1.9}, "structures_r2SCAN": {"about": "The atoms are those nearest the guest, in Å from it, with z along the fault's normal.", "cell_ang": [[11.596, -6.695, 0.0], [0.0, 13.39, 0.0], [0.0, 0.0, 25.28]], "at_a_height_of_-0.4_ang": ["As 0.000 0.000 0.000", "Ga -1.981 1.144 0.818", "Ga 1.981 1.144 0.818", "Ga 0.001 -2.288 0.818", "Ga 0.001 0.001 -2.437", "P -1.940 -3.361 0.002", "P -3.881 0.001 0.002", "P 1.941 -3.363 0.002", "P 1.942 3.362 0.003", "P 3.883 0.001 0.002", "P -1.942 3.362 0.002", "P 0.001 -2.240 -3.184", "P -1.940 1.121 -3.185", "P 1.942 1.121 -3.185", "P 0.001 -2.240 3.189", "P -1.939 1.121 3.189", "P 1.942 1.121 3.189", "Ga 0.002 0.001 3.961"], "at_the_reference": ["As 0.000 0.000 0.000", "Ga -1.981 -1.144 0.809", "Ga 0.001 2.288 0.809", "Ga 1.982 -1.144 0.809", "Ga -0.001 -0.001 -2.428", "P 1.940 3.361 -0.001", "P -1.941 -3.361 0.000", "P -3.881 -0.001 0.000", "P -1.940 3.362 0.000", "P 1.940 1.120 -3.171", "P 3.882 -0.001 -0.001", "P 1.942 -3.361 0.000", "P -1.941 -1.121 3.171", "P 0.000 2.241 3.171", "P 1.942 -1.121 3.170", "P -0.001 -2.242 -3.171", "P -1.943 1.120 -3.171"]}, "run_times": ["r²SCAN relaxation of the perfect crystal, in VASP (2 atoms): 101 s on 16 vCPUs (AMD EPYC).", "r²SCAN relaxation of a fault, with single points of it and of the perfect crystal, in VASP (16 atoms): 379 s on 32 vCPUs (AMD EPYC).", "a search of a guest's sites and forms on the learned potential PET-MAD (192 atoms): 68 s on 16 vCPUs (Intel Xeon).", "r²SCAN runs of the wide cell without a guest, in VASP, 2 runs (192 atoms): 500 to 2,044 s each on 32 vCPUs (AMD EPYC).", "r²SCAN relaxation and single point of a guest at one site, in VASP, 6 runs (192 atoms): 1,223 to 1,994 s each on 32 vCPUs (AMD EPYC).", "HSE06 single points on r²SCAN's structures, in VASP, 3 runs (192 atoms): 1,246 to 2,602 s each on 32 vCPUs (AMD EPYC).", "PBEsol search for the perfect crystal's volume, in VASP (2 atoms): 11 s on 16 vCPUs (AMD EPYC).", "PBEsol single points on r²SCAN's structures, in VASP, 3 runs (192 atoms): 209 to 260 s each on 32 vCPUs (AMD EPYC)."]}